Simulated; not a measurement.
{"film": "amorphous InGaZnO₄ (cooled at 3 K/ps)", "defect": "a doubly ionised oxygen vacancy", "series": "Oxygen vacancies in whole cells of amorphous In–Ga–Zn oxides, from film to film", "method": "Plane-wave PAW DFT in our DFT code, at the one k-point (¼, ¼, ¼) and at the film's own fixed lattice. r²SCAN found the structures, with the middle of a smooth cutoff at 330 eV in the searches and then at 540 eV. HSE06, DD-PBE0 and HISS are single points at those structures, at 510 eV. DD-PBE0 has 1/ε∞ = 0.275 of exact exchange, by the film's calculated ε∞, and HISS is a double range-separated hybrid. An even number of electrons was relaxed without spin, and then tested for a lower magnetic state in r²SCAN, but not in the hybrids. \"HSE06, relaxed\" has each structure converged again in HSE06. The search alone was at the k-point (½, ½, ½). A site is named by the metals about its O in the perfect film. A vacancy's site is the O's place that is left over when all O are matched to those by the least movement. The vacancy was relaxed at every O, and again with each near O halfway into it. Further starts came from a learned potential, which relaxed nine hard shakes at every O, and annealed the 16 lowest sites for 16 ps at up to 900 K. The neutral vacancy was relaxed at every O and about the lowest ionised forms, with metals drawn together, but had no anneal of its own, which may raise the level. A neutral form counts only if it keeps its electrons, though one that gives them to the conduction band may lie lower. A minimum or a hop wasn't kept if its atoms that move over 0.5 Å (16 or more, for a neutral form) form a chain across the cell, and so join their own images. A glass can relax for good when it's disturbed. So at low or limiting minima the defect was undone and the film relaxed, and any gain of over 0.05 eV was added back there, and at each minimum that is nearer to that film than to the first. That test can miss a gain, so a low site may still owe some of its depth to one. It can also find a gain that a form hadn't taken, which puts that form too high. A vacancy's O was put back in its own place and in other holes, 24 of them for the lowest sites. Hops between those minima were then tried in rounds, the likeliest to carry the flow first, by nudged elastic bands, and each saddle was converged and relaxed down both sides. It gets the lesser of their gains, and lies no lower than either. A converged elastic band also joins its own ends, at its top, and a low one that failed to was run longer, with twice the images. A band can step over a narrow saddle or a gain, or pass through a minimum or a hop that spans the cell, and so may join its ends too low. A minimum's chain across the cell was counted from the first film. But once the search had ended, up to two refused minima of charge +2 were tested further, if they lay over 0.05 eV under the lowest and had no chain as counted from a film that had relaxed for good. Each was kept if it stayed that low after more tests for a gain, and also after allowing for its change against plain vacancies in a cell four times as large. A gain that those tests found was also added back at any kept minimum that is nearer to its film than to every earlier one. The long-range barrier is the top of the lowest way that was found from a site to its own periodic image, over the cell's lowest site, without the zero-point energy. The diffusivity D is that of one defect in equilibrium on the whole periodic network, as the mean of three axes. The search aims at the lowest way in any direction, so D is often that of one channel, which repeats from cell to cell. Rates are from harmonic transition-state theory with quantum modes and no thermal expansion, times Skodje and Truhlar's tunnelling factor for a parabolic barrier. A prefactor is one saddle's rate divided by exp(−barrier/kT), so it includes the zero-point energy, which the barrier leaves out. Every method's rate has r²SCAN's prefactor, in which any other mode within 15 cm⁻¹ of zero counts as 15. The modes are the whole cell's, at the search's settings. A site's share of the time includes its vibrations' free energy, and a rate from the lowest site counts only for that site's share. Only the sites and saddles that matter most were converged at 540 eV, and have their own hybrids and modes. The rest keep the search's energies, moved as those moved on average, though a hybrid can reorder them by a few tenths of an eV. A linear fit of ours, of the hybrids' energies to interatomic distances, then picked any further minima of charge +2 that a hybrid might put under the lowest, and up to three of those were converged too. One was passed over if it lay in another relaxed film, or if its own or a neighbour's undoing showed a gain in r²SCAN, or by that fit one of over half its depth in a hybrid. No value is the fit's. It also picked saddles to converge, where their assumed heights made a hybrid's way across seem too low or too high. A step's free energy is never taken as lower than that of either end. Where unconverged minima more than halved D in that way, the weightiest were converged too. A missed hop would make D too low, and a missed deeper site too high. A real film also has rarer and deeper sites than one cell, and other defects that trap, so fewer defects should move more slowly there. A formation energy has the Fermi level at the same method's conduction edge, with the atoms at rest, counts O from ½O₂ and H from ½H₂, and has Kumagai and Oba's correction for a charge's images, as the mean over the cell's converged structures at that charge. The level is the Fermi level at which the lowest forms that were found at the two charges tie, wherever they lie in the cell. It's counted from that edge, so one in the gap is negative. D is the vacancy's, as the net flow of O that it carries, and not a tracer's. D at the edge is for the Fermi level at the conduction edge, if the ionised vacancy freely becomes the cell's lowest neutral one, which is assumed not to move. That one's hops would raise it, and a lower neutral form would lower it. It leaves out the charge +1, and the change in vibrations between those two. In, Ga and Zn count as bonded to O within 2.65, 2.35 and 2.5 Å, and to H within 2.45, 2.2 and 2.25. A bond to O is broken or made if it passes that by 0.15 Å on both sides.", "film's_making": "The film is modelled by 8 cubic, periodic and stoichiometric cells of 168 atoms, with no surface and no hydrogen of their own. A learned potential cooled each from a melt, at 3 K/ps from 1,900 to 700 K, at no pressure. r²SCAN relaxed the cells to zero pressure, though a cube keeps a shear stress of about 1 GPa, and aged them: it put a vacancy (neutral, and +2) or a proton at each O, or a hydride beside each metal atom, relaxed, undid that and relaxed again, and kept any form that was over 0.04 eV lower with no O–O or metal–metal bond. A wider search can still find lower ones. A sputtered or ALD film isn't made so, and its structure may differ.", "known_errors": "An ionised vacancy's change fills much of so small a cell, so one cell's figures are rough. In six cells of different compositions, r²SCAN's search went on with more starts at every O, about 65% more hops and a longer anneal at 1,000 K. In 12 cells the lowest site and the two weightiest saddles were converged again in a cell eight times as large, in r²SCAN at the lower cutoff and with no new search. The heights of 19 saddles moved by 0.27 eV (root mean square; 19% of the mean barrier), and by up to 0.8, while 5 didn't converge. None of those cells was of lowered density. A minimum that is nearer to several relaxed films than to the first takes the greatest of their gains, which may be too much. At the search's own sites every method takes r²SCAN's gain, which the lowest has in about a third of the cells. Some of a site's depth in a hybrid may be a gain of the film's that r²SCAN lacks. The remaining tests were of single hops in such films. At the full cutoff and with opposite finite differences, 12 hops' r²SCAN prefactors moved by 0.08 of a decade (root mean square; 20%), but the harmonic approximation itself wasn't tested. At the same structures, 31 r²SCAN barriers differed in VASP by 0.05 eV (root mean square; 6%). Against the RPA at the same structures, 36 barriers of defects with H were on average 12% lower in r²SCAN, and 7 to 8% in HSE06 and DD-PBE0, while HISS's scattered by 12%. For 24 of bare vacancies, the root mean square difference was 5% in HSE06 and DD-PBE0, 10% in r²SCAN and 14% in HISS.", "lab_check": "We found no measured barrier or rate that is known to be this defect's, so these values are unchecked. Models of films' anneals and transistors' drift that were built on like calculations have missed their tests against measurements.", "cell": {"name": "cell 4", "atoms": "In24 Ga24 Zn24 O96", "side_Å": 12.76, "film's_density_g/cm³": 5.88, "defects_per_cm³": "5e+20"}, "search": "752 relaxations and 630 tried hops gave 519 minima and 329 saddles that were kept. The main ones are given.", "lowest_sites": [{"site": "O 111 (Ga2Zn)", "film's_change": {"furthest_move": "O by 1.46 Å", "move_over_0.5_Å": "3 O, 2 Zn and 1 In", "bonds_broken": "2 In–O and 1 Zn–O", "bonds_made": "2 In–O, 2 Ga–O and 3 Zn–O"}, "over_the_lowest_eV": {"r²SCAN": 0.0, "HSE06": 0.0, "DD-PBE0": 0.0, "HISS": 0.0, "HSE06, relaxed": 0.0}, "share_of_the_defect's_time_in_r²SCAN": {"100 °C": "91%", "400 °C": "76%"}}, {"site": "O 111 (Ga2Zn)", "film's_change": {"furthest_move": "O by 1.48 Å", "move_over_0.5_Å": "2 O, 1 Zn and 1 In", "bonds_broken": "2 In–O", "bonds_made": "1 In–O, 2 Ga–O and 1 Zn–O"}, "over_the_lowest_eV": {"r²SCAN": 0.08, "HSE06": 0.08, "DD-PBE0": 0.08, "HISS": 0.08, "HSE06, relaxed": 0.07}, "share_of_the_defect's_time_in_r²SCAN": {"100 °C": "9%", "400 °C": "24%"}}], "lowest_way_across_in_r²SCAN": {"steps": 8, "sites": "O 165 (In2GaZn), O 154 (In2GaZn), O 86 (InGa2), O 158 (In2GaZn), O 86 (InGa2), O 158 (In2GaZn), O 165 (In2GaZn)"}, "long-range_barrier_eV": {"r²SCAN": 2.24, "HSE06": 2.12, "DD-PBE0": 2.11, "HISS": 2.14, "HSE06, relaxed": 2.13}, "its_range_across_methods": {"eV": 0.13, "percent_of_their_mean": 6}, "that_barrier_plus_the_lowest_site's_formation_energy_eV": {"r²SCAN": 3.8, "HSE06": 3.9, "DD-PBE0": 4.72, "HISS": 5.01, "HSE06, relaxed": 3.95}, "plainly_relaxed_vacancies_over_the_lowest_site_in_r²SCAN_eV": {"least": 0.08, "median": 2.1}, "level_(+2/0)_between_the_lowest_forms,_from_the_conduction_edge_eV": {"r²SCAN": 0.68, "HSE06": 0.49, "DD-PBE0": 0.1, "HISS": 0.15, "HSE06, relaxed": 0.47}, "diffusivity": {"100 °C": {"log10_of_D_in_cm²/s": {"r²SCAN": -29.8, "HSE06": -29.3, "DD-PBE0": -29.4, "HISS": -29.3, "HSE06, relaxed": -29.4}, "range_in_decades": 0.5, "log10_of_D_at_the_edge": "the same"}, "200 °C": {"log10_of_D_in_cm²/s": {"r²SCAN": -23.4, "HSE06": -23.1, "DD-PBE0": -23.1, "HISS": -23.2, "HSE06, relaxed": -23.1}, "range_in_decades": 0.4, "log10_of_D_at_the_edge": "the same"}, "300 °C": {"log10_of_D_in_cm²/s": {"r²SCAN": -19.3, "HSE06": -19.0, "DD-PBE0": -19.0, "HISS": -19.2, "HSE06, relaxed": -19.0}, "range_in_decades": 0.3, "log10_of_D_at_the_edge": {"r²SCAN": -19.3, "HSE06": -19.0, "HISS": -19.2, "HSE06, relaxed": -19.0}}, "400 °C": {"log10_of_D_in_cm²/s": {"r²SCAN": -16.4, "HSE06": -16.2, "DD-PBE0": -16.2, "HISS": -16.5, "HSE06, relaxed": -16.2}, "range_in_decades": 0.3, "log10_of_D_at_the_edge": "the same"}}, "Arrhenius_fit_of_D": {"activation_energy_eV": {"r²SCAN": 2.23, "HSE06": 2.19, "DD-PBE0": 2.19, "HISS": 2.13, "HSE06, relaxed": 2.19}, "log10_of_D0_in_cm²/s": {"r²SCAN": 0.3, "HSE06": 0.3, "DD-PBE0": 0.2, "HISS": -0.5, "HSE06, relaxed": 0.3}}, "notes": ["The defect was undone at 24 minima of charge +2, and the film gained under 0.05 eV at each."], "run_times": ["rough r²SCAN relaxations of a search, in our DFT code, 11 runs (168 atoms): 35 to 285 s each on 8 vCPUs (AMD EPYC).", "rough r²SCAN searches for saddles, from guesses or nudged elastic bands, with their descents, in our DFT code, 208 runs (167 atoms): 38 to 146 s each on one H200.", "rough r²SCAN relaxations of a search, in our DFT code, 78 runs (168 atoms): 9 to 40 s each on one H200.", "rough r²SCAN nudged elastic bands with twice the images, and their saddles and descents, in our DFT code, 2 runs (167 atoms): 68 to 81 s each on one H200.", "rough r²SCAN searches for saddles, from guesses or nudged elastic bands, with their descents, in our DFT code, 2 runs (167 atoms): 67 to 126 s each on one H100.", "r²SCAN relaxation and single point, in our DFT code, 2 runs (167 atoms): 13 to 17 s each on one H200.", "single points in HSE06, DD-PBE0, HISS, with the search for lower states, in our DFT code, 13 runs (167 atoms): 37 to 75 s each on one H200.", "HSE06 relaxation and single point, in our DFT code, 2 runs (167 atoms): 25 s each on one H200.", "the whole cell's rough r²SCAN force constants, by finite differences, in our DFT code, 13 runs (167 atoms): 120 to 156 s each on one H200.", "r²SCAN saddle search and single point, in our DFT code, 10 runs (167 atoms): 13 to 21 s each on one H200.", "HSE06 saddle search and single point, in our DFT code, 11 runs (167 atoms): 23 to 34 s each on one H200.", "r²SCAN saddle search and single point, in our DFT code (167 atoms): 16 s on one H100.", "the molecule O₂ in each method, in our DFT code (2 atoms): 256 s on 8 vCPUs (AMD EPYC)."]}